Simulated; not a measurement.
{"material": "Fm-3m MgSe(100) on Pm-3m K₃AuO(100)", "family": "junctions of semiconductors and insulators", "design": {"substrate": "K3AuO", "film": "MgSe", "fit": 1}, "method": "One abrupt interface between two stoichiometric slabs in vacuum, at 0 K, with the film strained to the substrate. Indices are on the axes of each space group's standard setting. Each crystal was relaxed beforehand in r²SCAN+rVV10 in VASP. The learned potential PET-MAD ranked its faces and endings, and with D3 chose the arrangement, and but for magnetic metals and some other magnets set the film's thinning and inner displacements and each slab's far face, which DFT holds as they are. r²SCAN+rVV10 in our DFT code (PAW, 480 eV, dipole correction) relaxed up to 6 Å on each side of the interface, and the same atoms of each slab alone, for up to three pairs of endings. The values are those of the pair with the highest work of separation less the cost of its two cuts, which is the potential's less what the bare slabs gain in DFT. A further search with PET-MAD and D3 then tried K₃AuO(100) with further neutral cuts. Its best pair of endings was relaxed in the same way, with its next if that was within 0.5 J/m², unless the potential put them over 1.5 J/m² behind the first search's best. They're ranked against single points of the first search's leading pair on that build, whose relaxed bare film they use where they share it. In that ranking the cuts' costs are from the bare slabs' DFT energies. Any lead of under 0.4 J/m² then counts as a tie, as does one against a further pair that rests on the cost of a slab whose two faces are unlike. Band edges are those of the unstrained bulk crystals in HSE06, plus any spin–orbit shift, lined up by the atoms' potentials in each slab's middle, and followed to the interface along any field there. The spin–orbit shifts of K₃AuO and MgSe are from r²SCAN in VASP.", "check_against_measurements": {"summary": "The valence offsets were compared with published measurements on 103 pairs, whatever face was measured, and the conduction offsets on 40, many of them derived from measured gaps. They were 0.91 and 0.93 eV off (root mean square). Half of the valence offsets were within 0.38 eV, but 19 missed by over 1 eV, and the worst by 3.9 eV. Sorted afterwards, those with a face that is said to be made neutral by a partly filled plane, or with a warning of a field, did no better than predicting no change, and those with a gap of over 6 eV were about 1.2 eV off. The work and the dipole are unchecked. About a fifth of the library was added after this comparison: most of its magnets, ordered alloys and semimetals, every crystal of over 24 atoms, and those with Pr, Nd or a noble gas.", "properties": {"valence offset": {"bar": "missed, with a mean error in a change of 0.92 eV, against a bar of 0.35 and 1.76 for predicting no change", "least_change_taken_as_resolved": "0.95 eV"}, "conduction offset": {"bar": "missed, with a mean error in a change of 0.70 eV, against a bar of 0.35 and 1.42 for predicting no change", "least_change_taken_as_resolved": "0.95 eV"}}}, "known_limit": "Our DFT code often warns that a k-mesh, which is shifted off Γ, lacks the crystal's symmetry. For 107 bulk crystals with that warning, the HSE06 gaps were within 0.1 eV of VASP's. Its effect on the slabs is untested.", "warnings": ["Nothing tests how far the two crystals would react in time, or whether this interface could be grown. Other faces, endings or oxygen contents can give very different values."], "caution": "Some of these results are doubtful; see the notes after them.", "substrate": {"formula": "K3AuO", "space_group": "Pm-3m", "lattice_lengths_A": [5.185, 5.185, 5.185], "face": "(100)", "cells_in_the_ending": 2, "outer_planes_before_relaxing": "K₄O₂, K₂Au₂ at 2.6 Å", "on_the_relaxed_bare_face": "each element's outermost atom lies at a depth of 0.0 Å for K, 0.1 Å for O and 2.6 Å for Au", "hse06_gap_eV": 1.41, "r2scan_rvv10_gap_without_spin_orbit_coupling_eV": 0.65, "spin_orbit_coupling_included": true, "bare_ionisation_energy_eV": 3.29, "bare_electron_affinity_eV": 1.88}, "film": {"formula": "MgSe", "space_group": "Fm-3m", "lattice_lengths_A": [5.451, 5.451, 5.451], "face": "(100)", "cells_in_the_ending": 1, "outer_planes_before_relaxing": "MgSe, MgSe at 2.7 Å", "on_the_relaxed_bare_face": "each element's outermost atom lies at a depth of 0.0 Å for Se and 0.3 Å for Mg", "note": "The lattice lengths are the unstrained crystal's, and the bare levels the strained film's.", "hse06_gap_eV": 2.54, "r2scan_rvv10_gap_without_spin_orbit_coupling_eV": 2.47, "spin_orbit_coupling_included": true, "bare_ionisation_energy_eV": 5.51, "bare_electron_affinity_eV": 2.98}, "fit": "4 cells of MgSe(100) on 2 of K₃AuO(100), with [001] along [001], in 53.8 Å² and 106 atoms; the film is strained by −4.9% and −4.9% in the plane and +3.1% along its normal", "values": {"valence_offset_eV": 1.43, "conduction_offset_eV": 2.56, "work_of_separation_J_per_m2": 1.14, "shortest_distance_across_A": 1.98, "interface_dipole_eV": 3.66, "alignment": "a broken gap (type III), with the lower conduction edge in K₃AuO and the higher valence edge in MgSe"}, "standard_errors": {"valence_offset_eV": 0.2, "conduction_offset_eV": 0.2, "interface_dipole_eV": 0.2}, "definitions": {"valence_offset_eV": "The film's valence edge less the substrate's.", "conduction_offset_eV": "The film's conduction edge less the substrate's.", "work_of_separation_J_per_m2": "The energy to part the interface into two relaxed slabs, with the film still strained.", "shortest_distance_across_A": "The shortest distance between an atom of the substrate and one of the film.", "interface_dipole_eV": "How far joining raises the film's levels against the substrate's, from where a common vacuum level puts them.", "standard_errors": "Rough allowances for tied endings, a field in a slab, charge in r²SCAN's bands or a semimetal's gap on the k-mesh. They aren't statistical, and leave out the method's own error."}, "search": ["the learned potential PET-MAD, with D3's dispersion, relaxed 32 placings in its first search and 32 more in its further one, and has a work of separation of 1.34 J/m² for the reported placing", "K₃AuO ends, before relaxing and in 2 cells of its face, in K₄O₂, K₂Au₂ at 2.6 Å", "MgSe ends, before relaxing and in one cell of its face, in MgSe, MgSe at 2.7 Å"], "other_endings": ["in the same functional, on the earlier build, with K₃AuO ending in KAu, K₄O₂ at 2.6 Å, which ranks 0.90 J/m² behind: valence offset −1.26 eV, conduction offset −0.13 eV, dipole +0.99 eV and work of separation 0.33 J/m², with a bare ionisation energy of 3.29 eV for K₃AuO and Mg–Au nearest across (its joined cell's furthest atom, of K, moved 0.73 Å)", "in the potential alone with K₃AuO ending in K₂Au₂, K₄O₂ at 2.6 Å, from a further search, which ranks 0.80 J/m² behind there; it didn't go on to DFT"], "bonding": "shortest distance across 1.98 Å (Mg–O, the film's atom first); contacts within 1.17 times their covalent radii and 0.7 Å of both atoms' shortest: Mg–O 3.7 per nm² at 1.98 Å, Se–K 7.4 per nm² at 3.05 Å", "structure": {"cell_A": [[0.0, 5.185, 0.0], [-10.371, 0.0, 0.0], [0.0, 0.0, 57.6]], "symbols": "K Au K Au K K O K K O K Au K Au K K O K K O K Au K Au K K O K K O K Au K Au K K O K K O K Au K Au K K O K K O Mg Se Mg Se Mg Se Mg Se Mg Se Mg Se Mg Se Mg Se Mg Se Mg Se Mg Se Mg Se Mg Se Mg Se Mg Se Mg Se Mg Se Mg Se Mg Se Mg Se Mg Se Mg Se Mg Se Mg Se Mg Se Mg Se Mg Se Mg Se", "substrate_atoms": 50, "positions_from_the_learned_potential_A": [[-2.59, 2.59, 7.18], [-0.01, 0.0, 7.43], [-7.77, 2.6, 7.18], [-5.2, 0.0, 7.44], [-0.0, 2.59, 9.77], [-2.59, 5.18, 9.77], [-2.59, 2.59, 9.69], [-5.18, 2.59, 9.78], [-7.77, 0.0, 9.77], [-7.78, 2.59, 9.68], [-2.59, 2.59, 12.33], [0.0, 0.0, 12.33], [-7.78, 2.59, 12.33], [-5.19, 0.0, 12.33], [0.0, 2.59, 14.92], [-2.59, 0.0, 14.92], [-2.59, 2.59, 14.92], [-5.19, 2.59, 14.92], [-7.78, 0.0, 14.92], [-7.78, 2.59, 14.92], [-2.59, 2.59, 17.52], [0.0, 0.0, 17.52], [-7.78, 2.59, 17.52], [-5.19, 0.0, 17.52], [0.0, 2.59, 20.11], [-2.59, 0.0, 20.11], [-2.59, 2.59, 20.11], [-5.19, 2.59, 20.11], [-7.78, 0.0, 20.11], [-7.78, 2.59, 20.11], [-2.59, 2.59, 22.7], [0.0, 0.0, 22.7], [-7.78, 2.59, 22.7], [-5.19, 0.0, 22.7], [0.0, 2.59, 25.3], [-2.59, 0.0, 25.3], [-2.59, 2.59, 25.3], [-5.19, 2.59, 25.3], [-7.78, 0.0, 25.3], [-7.78, 2.59, 25.3], [-2.58, 2.58, 27.86], [-0.0, 5.18, 27.85], [-7.77, 2.58, 27.86], [-5.2, 5.17, 27.85], [-10.36, 2.6, 30.26], [-2.6, 5.18, 30.25], [-2.59, 2.58, 30.57], [-5.18, 2.58, 30.26], [-7.79, 5.16, 30.27], [-7.78, 2.57, 30.58], [-2.59, 2.57, 50.14], [-5.18, 2.57, 50.42], [-5.18, 2.57, 47.62], [-2.59, 2.57, 47.47], [-2.58, 2.57, 44.71], [-5.18, 2.57, 44.71], [-5.18, 2.57, 41.9], [-2.58, 2.57, 41.9], [-2.58, 2.57, 39.09], [-5.18, 2.57, 39.09], [-5.18, 2.57, 36.18], [-2.58, 2.57, 36.34], [-5.18, 5.16, 33.77], [-5.18, 2.57, 33.35], [-7.77, 2.57, 50.14], [-10.36, 2.57, 50.42], [-10.36, 2.57, 47.62], [-7.77, 2.57, 47.47], [-7.77, 2.57, 44.71], [-10.36, 2.57, 44.71], [-10.36, 2.57, 41.9], [-7.77, 2.57, 41.9], [-7.77, 2.57, 39.09], [-10.36, 2.57, 39.09], [-10.36, 2.57, 36.18], [-7.77, 2.57, 36.34], [-10.37, 5.16, 33.77], [-10.37, 2.57, 33.35], [-5.18, 5.16, 50.14], [-7.77, 5.16, 50.42], [-7.77, 5.16, 47.62], [-5.18, 5.16, 47.47], [-5.18, 5.16, 44.71], [-7.77, 5.16, 44.71], [-7.77, 5.16, 41.9], [-5.18, 5.16, 41.9], [-5.18, 5.16, 39.09], [-7.77, 5.16, 39.09], [-7.77, 5.16, 36.18], [-5.18, 5.16, 36.33], [-7.78, 2.57, 32.52], [-7.77, 5.16, 33.35], [-10.37, 5.16, 50.14], [-2.59, 5.16, 50.42], [-2.59, 5.16, 47.62], [-10.36, 5.16, 47.47], [-10.36, 5.16, 44.71], [-2.58, 5.16, 44.71], [-2.58, 5.16, 41.9], [-10.36, 5.16, 41.9], [-10.36, 5.16, 39.09], [-2.58, 5.16, 39.09], [-2.59, 5.16, 36.18], [-10.37, 5.16, 36.33], [-2.59, 2.58, 32.51], [-2.59, 5.17, 33.34]], "relaxed_positions_A": [[-2.59, 2.59, 7.18], [-0.01, 0.0, 7.43], [-7.77, 2.6, 7.18], [-5.2, 0.0, 7.44], [-0.0, 2.59, 9.77], [-2.59, 5.18, 9.77], [-2.59, 2.59, 9.69], [-5.18, 2.59, 9.78], [-7.77, 0.0, 9.77], [-7.78, 2.59, 9.68], [-2.59, 2.59, 12.33], [0.0, 0.0, 12.33], [-7.78, 2.59, 12.33], [-5.19, 0.0, 12.33], [0.0, 2.59, 14.92], [-2.59, 0.0, 14.92], [-2.59, 2.59, 14.92], [-5.19, 2.59, 14.92], [-7.78, 0.0, 14.92], [-7.78, 2.59, 14.92], [-2.59, 2.59, 17.52], [0.0, 0.0, 17.52], [-7.78, 2.59, 17.52], [-5.19, 0.0, 17.52], [0.0, 2.59, 20.11], [-2.59, 0.0, 20.11], [-2.59, 2.59, 20.11], [-5.19, 2.59, 20.11], [-7.78, 0.0, 20.11], [-7.78, 2.59, 20.11], [-2.59, 2.59, 22.7], [0.0, 0.0, 22.7], [-7.78, 2.59, 22.7], [-5.19, 0.0, 22.7], [0.0, 2.59, 25.3], [-2.59, 0.0, 25.3], [-2.59, 2.59, 25.3], [-5.19, 2.59, 25.3], [-7.78, 0.0, 25.3], [-7.78, 2.59, 25.3], [-2.59, 2.58, 27.88], [-0.0, 5.18, 27.78], [-7.77, 2.58, 27.88], [-5.19, 5.18, 27.78], [-10.37, 2.59, 30.27], [-2.6, 5.17, 30.27], [-2.59, 2.58, 30.53], [-5.18, 2.59, 30.27], [-7.79, 5.17, 30.27], [-7.78, 2.58, 30.53], [-2.59, 2.57, 50.17], [-5.18, 2.57, 50.44], [-5.18, 2.57, 47.65], [-2.59, 2.57, 47.5], [-2.59, 2.57, 44.73], [-5.18, 2.57, 44.73], [-5.18, 2.57, 41.92], [-2.59, 2.57, 41.92], [-2.59, 2.57, 39.11], [-5.18, 2.57, 39.11], [-5.18, 2.57, 36.25], [-2.59, 2.57, 36.32], [-5.18, 5.16, 33.78], [-5.18, 2.57, 33.32], [-7.78, 2.57, 50.17], [-10.37, 2.57, 50.44], [-10.37, 2.57, 47.65], [-7.78, 2.57, 47.5], [-7.77, 2.57, 44.73], [-10.37, 2.57, 44.73], [-10.37, 2.57, 41.92], [-7.77, 2.57, 41.92], [-7.77, 2.57, 39.11], [-10.37, 2.57, 39.11], [-10.37, 2.57, 36.25], [-7.77, 2.57, 36.32], [-10.37, 5.16, 33.79], [-10.37, 2.57, 33.32], [-5.18, 5.16, 50.17], [-7.78, 5.16, 50.44], [-7.77, 5.16, 47.65], [-5.18, 5.16, 47.5], [-5.18, 5.16, 44.73], [-7.77, 5.16, 44.73], [-7.77, 5.16, 41.92], [-5.18, 5.16, 41.92], [-5.18, 5.16, 39.11], [-7.77, 5.16, 39.11], [-7.77, 5.16, 36.25], [-5.18, 5.16, 36.34], [-7.77, 2.57, 32.51], [-7.77, 5.17, 33.32], [-10.37, 5.16, 50.17], [-2.59, 5.16, 50.44], [-2.59, 5.16, 47.65], [-10.37, 5.16, 47.5], [-10.37, 5.16, 44.73], [-2.59, 5.16, 44.73], [-2.59, 5.16, 41.92], [-10.37, 5.16, 41.92], [-10.37, 5.16, 39.11], [-2.59, 5.16, 39.11], [-2.59, 5.16, 36.25], [-10.37, 5.16, 36.34], [-2.59, 2.57, 32.51], [-2.59, 5.17, 33.32]], "largest_force_eV_per_A": 0.01}, "notes_on_the_results": {"warnings": ["In r²SCAN's narrower gaps the two crystals' bands overlap, so charge that passes between them may make the offsets too small.", "The comparison with measurements was made on an earlier build than this pair's runs, and wasn't repeated on theirs."]}, "run_times": ["structure search with the learned potential PET-MAD and D3 (106 atoms): 167 s on 16 vCPUs (AMD EPYC).", "r²SCAN+rVV10 potentials and edges of a bulk crystal in our DFT code, 2 runs (2 to 5 atoms): 5 s each on 16 vCPUs (AMD EPYC).", "HSE06 band edges of a bulk crystal in our DFT code, 2 runs (2 to 5 atoms): 5 to 6 s each on 16 vCPUs (AMD EPYC).", "r²SCAN+rVV10 relaxation of a slab in our DFT code, 3 runs (50 to 106 atoms): 69 to 689 s each on 16 vCPUs (Intel Xeon).", "r²SCAN+rVV10 single point of a slab in our DFT code, 3 runs (50 to 106 atoms): 29 to 154 s each on 16 vCPUs (AMD EPYC, Intel Xeon).", "structure search with the learned potential PET-MAD and D3 (106 atoms): 123 s on 16 vCPUs (Intel Xeon).", "r²SCAN+rVV10 single point of a slab in our DFT code, 5 runs (50 to 106 atoms): 129 to 587 s each on 8 vCPUs (Intel Xeon).", "potentials and band edges of a bulk crystal in our DFT code, in r²SCAN+rVV10, 2 runs (2 to 5 atoms): 4 to 16 s each on 16 vCPUs (AMD EPYC, Intel Xeon).", "r²SCAN+rVV10 relaxation of a slab in our DFT code, 2 runs (50 to 106 atoms): 33 to 192 s each on 16 vCPUs (AMD EPYC).", "energies of bare slabs, with their faces cut and relaxed, in the learned potential PET-MAD with D3 (50 atoms): 31 s on 4 vCPUs (AMD EPYC).", "HSE06 band edges of K₃AuO, at listed points and over the zone, in our DFT code (5 atoms): 10 s on 16 vCPUs (AMD EPYC).", "HSE06 band edges of MgSe, at listed points and over the zone, in our DFT code (2 atoms): 5 s on 16 vCPUs (AMD EPYC)."]}